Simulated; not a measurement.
{"formula": "Nb2V3Rh", "space_group": "P6_3/mmc", "property": "plasma frequency and Fermi velocity", "method": {"name": "r²SCAN", "program": "The DFT code and BoltzTraP2 26.3.1", "known_error": "In our tests on 28 metals, its plasma frequencies missed the measured ones by 13% in the median and were mostly too high, most of all in the magnets Fe and FeSn, at 1.7 and 2.6 times the measured."}, "notes": ["BoltzTraP2 interpolated the bands from 1524 irreducible k-points. The sums over the Fermi surface are at 300 K, without spin–orbit coupling. The plasma frequency is Drude's, unscreened. All electrons are taken to have one mean free path λ, which isn't calculated. Correlations that make electrons heavier are left out."], "structure": {"cell": {"a": 5.008, "c": 8.356}, "sites": [["Nb", "4f", "1/3", "2/3", 0.0565], ["V", "6h", 0.8283, 0.6566, 0.25], ["Rh", "2a", 0, 0, 0]], "relaxed_in": "r²SCAN", "starting_structure": "a guess, made by putting other elements into another crystal's structure, and relaxing or resizing it with learned potentials"}, "values": {"plasma_frequency_eV": 3.04, "rms_fermi_velocity_1e5_m_per_s": 2.45, "resistivity_times_mean_free_path_1e-16_ohm_m2": 14.3, "lowest_plasma_frequency_eV": 2.47, "highest_plasma_frequency_eV": 3.94, "resistivity_times_mean_free_path_along_best_axis_1e-16_ohm_m2": 8.77, "resistivity_times_mean_free_path_along_worst_axis_1e-16_ohm_m2": 20.9}, "ground_state": {"method": "r²SCAN", "program": "dft", "energy_above_hull_meV_per_atom": 0, "magnetic_order": "none"}, "notes_on_the_results": {"notes": ["The plasma frequency is 2.47 eV in the ab plane and 3.94 along c, with a root mean square of 3.04. On their own k-mesh, these sums have 0.89 states per eV and atom at the Fermi level.", "The resistivity times λ is 20.9 × 10⁻¹⁶ Ω m² in the ab plane and 8.77 along c, with a harmonic mean of 14.3."]}, "run_times": {"this_property": ["r²SCAN single point with band energies (12 atoms, 320 k-points, bands at 48 k-points): 18 s on 4 vCPUs (AMD EPYC).", "r²SCAN single point with band energies, 9 runs (12 atoms, 320 k-points): from 9 s (bands at 105 k-points) to 29 s (bands at 762 k-points) on 16 vCPUs (AMD EPYC), summing to 2.7 min.", "BoltzTraP2, band interpolation and Boltzmann transport, 5 runs (12 atoms): from 4 s (10 bands, 105 irreducible k-points) to 22 s (10 bands, 1,524 irreducible k-points) on 4 vCPUs (Intel Xeon), summing to 44 s.", "Together these used 47 vCPU-minutes."]}}